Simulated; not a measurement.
{"series": "Adsorption of the hydrides of Si, P, S and Cl on Si(100)-(2×1), with one F on each dimer atom, beyond DFT", "what_changes": "the element", "about": "These values are gathered from the members' own records, and the series may have further members that aren't given here. A pair of members is compared in the methods that have both. The methods disagree on it if two put it in opposite orders, each by more than any stated margin, and it's otherwise too close to tell if one is within that margin. Signs are counted likewise. A percentage is null where the mean size is within the margin. Agreement between methods doesn't show that they're right.", "quantities": [{"quantity": "adsorption energy, in eV", "methods_and_checks": ["Plane-wave PAW DFT, with one adsorbate in a periodic slab's cell. A learned potential proposed the poses, r²SCAN+rVV10 relaxed the best, and the other functionals took its lowest structure, which they relaxed again on metals and left as it was elsewhere, so another form may be lower in them. Each value is for the lowest structure found in which the adsorbate stays whole, counted from the clean slab and the free adsorbate, and is negative for binding. A member that reacted in every start, or in effect in its lowest structure, is missing. Reactions weren't searched for and no barrier was calculated, so a member with no remark on a lower product may be only metastable too. Members can also differ in their cell, as each one's coverage shows, and unlike surfaces in their slab's thickness and in how fully they're ended. The methods beyond DFT are single points on r²SCAN+rVV10's structures. The RPA takes the whole slab and PBEsol's orbitals, and rSE adds renormalised single excitations. A CCSD(T)-corrected value is RPA+rSE's on the slab, or failing that r²SCAN+rVV10's, plus CCSD(T)'s difference from it on a capped cluster."], "members": [{"member": "SiH4", "note": "0.8 per nm²; no bond to the surface; in r²SCAN+rVV10 its class is unchecked against measurements; in CCSD(T) its class is unchecked against measurements", "CCSD(T)-corrected": -0.21, "RPA+rSE": -0.25, "RPA": -0.16, "r²SCAN+rVV10": -0.24, "rev-vdW-DF2": -0.21, "RPBE-D3": -0.16, "HSE06-D3": -0.27, "ωB97M-V": -0.28}, {"member": "H2S", "note": "0.8 per nm²; no bond to the surface; in r²SCAN+rVV10 its class is unchecked against measurements; in CCSD(T) its class is unchecked against measurements", "CCSD(T)-corrected": -0.27, "RPA+rSE": -0.31, "RPA": -0.19, "r²SCAN+rVV10": -0.33, "rev-vdW-DF2": -0.28, "RPBE-D3": -0.24, "HSE06-D3": -0.31, "ωB97M-V": -0.34}, {"member": "HCl", "note": "0.8 per nm²; hydrogen-bonded; in r²SCAN+rVV10 its class is unchecked against measurements; in CCSD(T) its class is unchecked against measurements", "CCSD(T)-corrected": -0.19, "RPA+rSE": -0.24, "RPA": -0.12, "r²SCAN+rVV10": -0.24, "rev-vdW-DF2": -0.19, "RPBE-D3": -0.1, "HSE06-D3": -0.22, "ωB97M-V": -0.26}], "agreement": {"margin": 0.05, "all methods": {"on_each_member's_sign": {"agree": 3, "disagree": 0}, "on_each_pair's_order": {"agree": 1, "disagree": 0, "too_close_to_tell": 2}}, "RPA+rSE against CCSD(T)-corrected": {"on_each_member's_sign": {"agree": 3, "disagree": 0}, "on_each_pair's_order": {"agree": 2, "disagree": 0, "too_close_to_tell": 1}, "mean_difference": -0.0433, "mean_absolute_difference_as_percent_of_the_mean_size": 19.4, "mean_absolute_difference_in_changes_between_members_as_percent_of_their_mean_size": 12.5}, "RPA against CCSD(T)-corrected": {"on_each_member's_sign": {"agree": 3, "disagree": 0}, "on_each_pair's_order": {"agree": 1, "disagree": 0, "too_close_to_tell": 2}, "mean_difference": 0.0667, "mean_absolute_difference_as_percent_of_the_mean_size": 29.9, "mean_absolute_difference_in_changes_between_members_as_percent_of_their_mean_size": 37.5}, "r²SCAN+rVV10 against CCSD(T)-corrected": {"on_each_member's_sign": {"agree": 3, "disagree": 0}, "on_each_pair's_order": {"agree": 2, "disagree": 0, "too_close_to_tell": 1}, "mean_difference": -0.0467, "mean_absolute_difference_as_percent_of_the_mean_size": 20.9, "mean_absolute_difference_in_changes_between_members_as_percent_of_their_mean_size": 37.5}, "rev-vdW-DF2 against CCSD(T)-corrected": {"on_each_member's_sign": {"agree": 3, "disagree": 0}, "on_each_pair's_order": {"agree": 2, "disagree": 0, "too_close_to_tell": 1}, "mean_difference": -0.00333, "mean_absolute_difference_as_percent_of_the_mean_size": 1.5, "mean_absolute_difference_in_changes_between_members_as_percent_of_their_mean_size": 12.5}, "RPBE-D3 against CCSD(T)-corrected": {"on_each_member's_sign": {"agree": 3, "disagree": 0}, "on_each_pair's_order": {"agree": 2, "disagree": 0, "too_close_to_tell": 1}, "mean_difference": 0.0567, "mean_absolute_difference_as_percent_of_the_mean_size": 25.4, "mean_absolute_difference_in_changes_between_members_as_percent_of_their_mean_size": 75.0}, "HSE06-D3 against CCSD(T)-corrected": {"on_each_member's_sign": {"agree": 3, "disagree": 0}, "on_each_pair's_order": {"agree": 1, "disagree": 0, "too_close_to_tell": 2}, "mean_difference": -0.0433, "mean_absolute_difference_as_percent_of_the_mean_size": 19.4, "mean_absolute_difference_in_changes_between_members_as_percent_of_their_mean_size": 37.5}, "ωB97M-V against CCSD(T)-corrected": {"on_each_member's_sign": {"agree": 3, "disagree": 0}, "on_each_pair's_order": {"agree": 2, "disagree": 0, "too_close_to_tell": 1}, "mean_difference": -0.07, "mean_absolute_difference_as_percent_of_the_mean_size": 31.3, "mean_absolute_difference_in_changes_between_members_as_percent_of_their_mean_size": 0.0}}}]}